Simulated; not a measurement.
{"material": "P4₁2₁2 Ti₅Si₄(001) on F-43m HoAuSn(100)", "family": "metals on semiconductors and insulators", "design": {"substrate": "HoAuSn", "film": "Ti5Si4", "fit": 1}, "method": "One abrupt interface between two stoichiometric slabs in vacuum, at 0 K, with the film strained to the substrate. Indices are on the axes of each space group's standard setting. Each crystal was relaxed beforehand in r²SCAN+rVV10 in VASP. The learned potential PET-MAD ranked its faces and endings, and with D3 chose the arrangement, and but for magnetic metals and some other magnets set the film's thinning and inner displacements and each slab's far face, which DFT holds as they are. r²SCAN+rVV10 in our DFT code (PAW, 480 eV, dipole correction) relaxed up to 6 Å on each side of the interface, and the same atoms of each slab alone, for up to three pairs of endings. The values are those of the pair with the highest work of separation less the cost of its two cuts, which is the potential's less what the bare slabs gain in DFT. Band edges are those of the unstrained bulk crystals in HSE06, plus any spin–orbit shift from r²SCAN in VASP, lined up by the atoms' potentials in each slab's middle, and followed to the interface along any field there.", "check_against_measurements": {"summary": "The barriers were compared with published measurements on 249 pairs, whatever face was measured and with a pair's two barriers related by its measured gap, and were 0.45 eV off for electrons and 0.53 for holes (root mean square), with the largest misses on wide gaps. Their differences between two substrates under one metal beat predicting none, though for electrons only narrowly without the gaps of over 5 eV, but those between two metals on one substrate didn't: they were 0.44 eV off against 0.38, though 70% of those measured at 0.2 eV or more had the right sign. The works were compared with those of 62 pairs, mostly from liquid drops on ceramics or glass and then raised by 28% (the median by which the solid metals' calculated surface energies exceed their liquids' measured surface tensions), and were 0.76 J/m² too high on average, most of all on nitrides, SiC and diamond, and their differences were worse than predicting none (1.04 against 0.54 J/m²). The dipole is unchecked. Where two metals' barriers were calculated to differ by 0.65 eV or more, the measured difference was typically a third of that, so a ranking of metals is the calculation's, and may not hold in real contacts. The 25 electron barriers that were calculated at 0.6 eV or less, with 1.5 eV or more for holes, were 0.5 eV too low on average. About a fifth of the library was added after this comparison: most of its magnets, ordered alloys and semimetals, every crystal of over 24 atoms, and those with Pr, Nd or a noble gas. Eleven electron barriers with those metals, seven of them Cr's, were then 0.77 eV off, or 0.43 without Cr on BN, which was 2.2 eV too low. Three more were stopped unfinished.", "properties": {"electron barrier": {"bar": "missed, with an error in a change of substrate of 0.63 eV, against a bar of 0.40 and 1.31 for predicting no change", "least_change_taken_as_resolved": "0.65 eV"}, "hole barrier": {"bar": "missed, with an error in a change of substrate of 0.80 eV, against a bar of 0.40 and 1.71 for predicting no change", "least_change_taken_as_resolved": "0.8 eV"}}, "failed": {"a barrier's change between two metals on one substrate": "an error of 0.44 eV, against a bar of 0.40 and 0.38 for predicting no change", "work of separation": "an error in a change of 1.04 J/m², against a bar of 0.45 and 0.54 for predicting no change"}}, "known_limit": "Against measurements of liquid metals on crystals with a gap, this method's works of separation did worse than predicting no change. They are those of ideal, clean faces, and can be many times the measured ones, above all on diamond, SiC and nitrides. Where our DFT code holds a lanthanide's 4f shell in the core, it uses pslibrary's PAW files with an added f projector. That projector was set by agreement with VASP, so a repeat in VASP isn't wholly independent.", "warnings": ["The 4f electrons of Ho are held in the core, as for a trivalent atom, by pslibrary's PAW files with an added f projector that was set by agreement with VASP.", "Only those faces of Ti₅Si₄ that have small cells were tried, so it may have one of lower energy.", "Nothing tests how far the two crystals would react in time, or whether this interface could be grown. Other faces, endings or oxygen contents can give very different values."], "caution": "Some of these results are doubtful; see the notes after them.", "substrate": {"formula": "HoAuSn", "space_group": "F-43m", "lattice_lengths_A": [6.638, 6.638, 6.638], "face": "(100)", "cells_in_the_ending": 2, "outer_planes_before_relaxing": "Au, Ho₂Sn₂ at 1.7 Å", "on_the_relaxed_bare_face": "each element's outermost atom lies at a depth of 0.0 Å for Au, 1.1 Å for Sn and 1.2 Å for Ho", "hse06_gap_eV": 0.04, "r2scan_rvv10_gap_without_spin_orbit_coupling_eV": 0.12, "spin_orbit_coupling_included": true, "bare_ionisation_energy_eV": 3.81, "bare_electron_affinity_eV": 3.77}, "film": {"formula": "Ti5Si4", "space_group": "P4_12_12", "lattice_lengths_A": [6.679, 6.679, 12.144], "face": "(001)", "cells_in_the_ending": 1, "outer_planes_before_relaxing": "Ti, Ti at 0.4 Å, Si₂ at 0.9 Å, Ti₂ at 1.5 Å", "on_the_relaxed_bare_face": "each element's outermost atom lies at a depth of 0.0 Å for Ti and 0.4 Å for Si", "note": "The lattice lengths are the unstrained crystal's, and the bare levels the strained film's.", "bare_work_function_eV": 3.58}, "fit": "1 cell of Ti₅Si₄(001) on 2 of HoAuSn(100), with [010] along [001], in 44.1 Å² and 78 atoms; the film is strained by −0.6% and −0.6% in the plane and +0.4% along its normal", "values": {"electron_barrier_eV": 0.25, "hole_barrier_eV": -0.21, "work_of_separation_J_per_m2": 2.88, "shortest_distance_across_A": 2.5, "interface_dipole_eV": -0.44}, "standard_errors": {"electron_barrier_eV": 0.21, "hole_barrier_eV": 0.21, "interface_dipole_eV": 0.21}, "definitions": {"electron_barrier_eV": "The substrate's conduction edge less the Fermi level.", "hole_barrier_eV": "The Fermi level less the substrate's valence edge.", "work_of_separation_J_per_m2": "The energy to part the interface into two relaxed slabs, with the film still strained.", "shortest_distance_across_A": "The shortest distance between an atom of the substrate and one of the film.", "interface_dipole_eV": "How far joining raises the film's levels against the substrate's, from where a common vacuum level puts them.", "standard_errors": "Rough allowances for tied endings, a field in a slab, charge in r²SCAN's bands or a semimetal's gap on the k-mesh. They aren't statistical, and leave out the method's own error."}, "search": ["the learned potential PET-MAD, with D3's dispersion, relaxed 48 placings of 3 pairs of endings, and has a work of separation of 3.10 J/m² for this one", "HoAuSn(100) is made neutral by a partly filled outer plane, and ends, before relaxing and in 2 cells of its face, in Au, Ho₂Sn₂ at 1.7 Å", "Ti₅Si₄ ends, before relaxing and in one cell of its face, in Ti, Ti at 0.4 Å, Si₂ at 0.9 Å, Ti₂ at 1.5 Å", "Ti₅Si₄ is chiral, and the search may have laid it in either hand", "the potential has no spin, and was given Y in place of Ho"], "other_endings": ["in the same DFT with Ti₅Si₄ ending in Si, Ti at 0.4 Å, Ti at 0.8 Å, Ti at 1.2 Å (the cut goes through a plane of Si₂, and leaves it partly filled, with Si), which ranks 0.27 J/m² behind: electron barrier 0.13 eV, hole barrier −0.09 eV, dipole +0.12 eV and work of separation 2.76 J/m², with a bare work function of 4.02 eV for Ti₅Si₄ and Si–Au nearest across (its joined cell's furthest atom, of Ho, moved 0.36 Å; less sure, for charge in r²SCAN's own bands, a negative barrier and states deep in a bare slab's gap)", "in the same DFT with Ti₅Si₄ ending in Ti, Si₂ at 0.5 Å, Ti₂ at 1.1 Å, Si₂ at 1.8 Å, which ranks 0.38 J/m² behind: electron barrier 0.17 eV, hole barrier −0.13 eV, dipole +0.47 eV and work of separation 2.49 J/m², with a bare work function of 4.41 eV for Ti₅Si₄ and Si–Au nearest across (its joined cell's furthest atom, of Au, moved 1.09 Å; less sure, for charge in r²SCAN's own bands, a negative barrier and states deep in a bare slab's gap)"], "bonding": "shortest distance across 2.50 Å (Si–Au, the film's atom first); contacts within 1.17 times their covalent radii and 0.7 Å of both atoms' shortest: Si–Au 6.8 per nm² at 2.50–2.64 Å, Ti–Sn 6.8 per nm² at 2.76–3.15 Å, Ti–Au 9.1 per nm² at 2.87–3.13 Å, Si–Ho 4.5 per nm² at 3.12–3.26 Å, Ti–Ho 9.1 per nm² at 3.26–3.45 Å", "structure": {"cell_A": [[4.694, 4.694, 0.0], [-4.694, 4.694, 0.0], [0.0, 0.0, 48.0]], "symbols": "Au Ho Sn Ho Sn Au Au Ho Sn Ho Sn Au Au Ho Sn Ho Sn Au Au Ho Sn Ho Sn Au Au Ho Sn Ho Sn Au Au Ho Sn Ho Sn Au Au Ho Sn Ho Sn Au Ti Si Si Ti Ti Si Si Ti Ti Ti Si Si Ti Ti Si Si Ti Ti Ti Si Si Ti Ti Si Si Ti Ti Ti Si Si Ti Ti Si Si Ti Ti", "substrate_atoms": 42, "positions_from_the_learned_potential_A": [[-2.35, 4.69, 6.58], [4.48, 4.7, 7.86], [2.34, 6.96, 7.76], [0.21, 4.7, 7.86], [2.34, 2.43, 7.76], [-0.0, 7.05, 9.51], [-0.0, 2.35, 9.51], [-2.35, 7.04, 11.18], [0.01, 4.69, 11.19], [-2.35, 2.35, 11.19], [4.68, 4.69, 11.19], [-2.35, 4.69, 12.87], [2.35, 4.69, 12.87], [0.0, 0.0, 14.53], [-2.35, 2.35, 14.53], [0.0, 4.69, 14.53], [2.35, 2.35, 14.53], [0.0, 7.04, 16.19], [0.0, 2.35, 16.19], [2.35, 2.35, 17.84], [0.0, 4.69, 17.84], [-2.35, 2.35, 17.84], [0.0, 0.0, 17.84], [-2.35, 4.69, 19.5], [2.35, 4.69, 19.5], [0.0, 0.0, 21.16], [-2.35, 2.35, 21.16], [0.0, 4.69, 21.16], [2.35, 2.35, 21.16], [0.0, 7.04, 22.82], [0.0, 2.35, 22.82], [-2.34, 7.04, 24.5], [-0.01, 4.67, 24.54], [2.35, 7.04, 24.48], [-0.01, 0.01, 24.54], [-2.37, 4.71, 26.17], [2.33, 4.67, 26.18], [-0.04, 0.34, 28.02], [1.89, 7.04, 27.62], [-0.06, 4.32, 28.0], [-2.1, 7.04, 27.8], [-1.42, 2.32, 29.99], [-1.54, 2.28, 41.33], [-1.51, 4.87, 41.42], [3.16, 4.42, 41.04], [-3.83, 4.63, 40.57], [0.79, 4.65, 40.51], [0.44, 2.31, 39.85], [1.21, 7.01, 39.78], [-1.52, 6.97, 39.51], [-1.52, 3.91, 38.99], [3.17, 5.6, 38.55], [-3.38, 5.54, 38.22], [0.37, 5.55, 38.09], [0.76, 3.22, 37.49], [0.8, 7.94, 37.44], [3.15, 3.61, 36.91], [-1.54, 2.73, 36.72], [-1.54, 5.52, 36.36], [0.08, 0.83, 35.96], [1.72, 5.53, 35.57], [1.71, 2.72, 35.18], [-2.98, 3.62, 35.02], [-0.63, 7.94, 34.48], [-0.59, 3.23, 34.43], [-0.2, 5.56, 33.84], [3.56, 5.54, 33.7], [-2.98, 5.54, 33.33], [1.71, 3.94, 32.89], [1.65, 6.99, 32.52], [-1.07, 7.0, 32.13], [-0.14, 2.3, 32.15], [-0.59, 4.66, 31.41], [4.08, 4.6, 31.37], [-2.97, 4.32, 30.66], [1.71, 5.0, 30.47], [1.73, 2.28, 30.45], [0.13, 7.01, 29.86]], "relaxed_positions_A": [[-2.35, 4.69, 6.58], [4.48, 4.7, 7.86], [2.34, 6.96, 7.76], [0.21, 4.7, 7.86], [2.34, 2.43, 7.76], [-0.0, 7.05, 9.51], [-0.0, 2.35, 9.51], [-2.35, 7.04, 11.18], [0.01, 4.69, 11.19], [-2.35, 2.35, 11.19], [4.68, 4.69, 11.19], [-2.35, 4.69, 12.87], [2.35, 4.69, 12.87], [0.0, 0.0, 14.53], [-2.35, 2.35, 14.53], [0.0, 4.69, 14.53], [2.35, 2.35, 14.53], [0.0, 7.04, 16.19], [0.0, 2.35, 16.19], [2.35, 2.35, 17.84], [0.0, 4.69, 17.84], [-2.35, 2.35, 17.84], [0.0, 0.0, 17.84], [-2.35, 4.69, 19.5], [2.35, 4.69, 19.5], [0.0, 0.0, 21.16], [-2.35, 2.35, 21.16], [0.0, 4.69, 21.16], [2.35, 2.35, 21.16], [0.0, 7.04, 22.82], [0.0, 2.35, 22.82], [-2.35, 7.04, 24.48], [-0.02, 4.68, 24.51], [2.35, 7.03, 24.46], [-0.02, 0.01, 24.51], [-2.39, 4.7, 26.13], [2.31, 4.67, 26.14], [-0.08, 0.3, 28.01], [1.89, 7.04, 27.59], [-0.08, 4.36, 27.98], [-2.15, 7.03, 27.74], [-1.39, 2.31, 29.95], [-1.53, 2.29, 41.32], [-1.5, 4.88, 41.41], [3.17, 4.44, 41.03], [-3.82, 4.64, 40.56], [0.8, 4.66, 40.5], [0.44, 2.32, 39.84], [1.21, 7.02, 39.77], [-1.51, 6.99, 39.5], [-1.51, 3.92, 38.98], [3.18, 5.61, 38.54], [-3.37, 5.55, 38.21], [0.38, 5.57, 38.09], [0.77, 3.23, 37.48], [0.81, 7.95, 37.43], [3.16, 3.63, 36.9], [-1.53, 2.75, 36.71], [-1.53, 5.54, 36.35], [0.09, 0.85, 35.95], [1.73, 5.54, 35.56], [1.73, 2.74, 35.17], [-2.96, 3.63, 35.01], [-0.62, 7.94, 34.46], [-0.58, 3.23, 34.41], [-0.18, 5.57, 33.83], [3.58, 5.56, 33.68], [-2.96, 5.57, 33.31], [1.72, 3.95, 32.88], [1.68, 7.01, 32.48], [-1.04, 7.0, 32.12], [-0.12, 2.31, 32.1], [-0.58, 4.66, 31.39], [4.09, 4.61, 31.35], [-2.95, 4.33, 30.63], [1.73, 5.0, 30.45], [1.79, 2.31, 30.39], [0.17, 7.02, 29.87]], "largest_force_eV_per_A": 0.022}, "notes_on_the_results": {"warnings": ["Alone, the slab of HoAuSn has states deep in its gap, as a face that isn't fully reconstructed does. Its bare levels, the dipole and the work may therefore be far from a real surface's, and so may the line-up where the crystals hardly bond.", "r²SCAN all but closes HoAuSn's gap, so its edges are less sure.", "The Fermi level has reached r²SCAN's own valence band, whose carriers hold it back, so the barriers are less sure. The edges are read just behind the relaxed atoms.", "A negative barrier's size isn't reliable, since the edges were corrected after the charge had settled, and the k-mesh misses the band's extremum. It means that there is little or no barrier, and that the other is about the gap.", "The joined cell has rearranged, moving an atom of Au in HoAuSn by 1.5 Å, and another search could end elsewhere."]}, "run_times": ["structure search with the learned potential PET-MAD and D3 (78 atoms): 230 s on 16 vCPUs (AMD EPYC).", "r²SCAN+rVV10 potentials and edges of a bulk crystal in our DFT code (3 atoms): 5 s on 16 vCPUs (AMD EPYC).", "HSE06 band edges of a bulk crystal in our DFT code (3 atoms): 20 s on 16 vCPUs (AMD EPYC).", "r²SCAN+rVV10 relaxation of a slab in our DFT code, 7 runs (36 to 78 atoms): 63 to 569 s each on 16 vCPUs (AMD EPYC).", "r²SCAN+rVV10 single point of a slab in our DFT code, 7 runs (36 to 78 atoms): 38 to 390 s each on 16 vCPUs (AMD EPYC, Intel Xeon)."]}